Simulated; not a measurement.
{"material": "Pm-3m TiRu(100) on R-3c AlF₃(01-12)", "family": "metals on semiconductors and insulators", "design": {"substrate": "AlF3", "film": "TiRu", "fit": 1}, "method": "One abrupt interface between two stoichiometric slabs in vacuum, at 0 K, with the film strained to the substrate. Each crystal was relaxed beforehand in r²SCAN+rVV10 in VASP. The learned potential PET-MAD ranked its faces and endings, and with D3 chose the arrangement, and but for a ferromagnet set the film's thinning and inner displacements and each slab's far face, which DFT holds as they are. r²SCAN+rVV10 in our DFT code (PAW, 480 eV, dipole correction) relaxed up to 6 Å on each side of the interface, and the same atoms of each slab alone, for up to three pairs of endings. The values are those of the pair with the highest work of separation less what its two cuts cost in the potential. Band edges are those of the unstrained bulk crystals in HSE06, plus any spin–orbit shift from r²SCAN in VASP, lined up by the atoms' potentials in each slab's middle, and followed to the interface along any field there.", "check_against_measurements": {"summary": "The barriers were compared with published measurements on 249 pairs, whatever face was measured and with a pair's two barriers related by its measured gap, and were 0.45 eV off for electrons and 0.53 for holes (root mean square), with the largest misses on wide gaps. Their differences between two substrates under one metal beat predicting none, though for electrons only narrowly without the gaps of over 5 eV, but those between two metals on one substrate didn't: they were 0.44 eV off against 0.38, though 70% of those measured at 0.2 eV or more had the right sign. The works were compared with those of 62 pairs, mostly from liquid drops on ceramics or glass and then raised by 28% (the median by which the solid metals' calculated surface energies exceed their liquids' measured surface tensions), and were 0.76 J/m² too high on average, most of all on nitrides, SiC and diamond, and their differences were worse than predicting none (1.04 against 0.54 J/m²). The dipole is unchecked. Where two metals' barriers were calculated to differ by 0.65 eV or more, the measured difference was typically a third of that, so a ranking of metals is the calculation's, and may not hold in real contacts. The 25 electron barriers that were calculated at 0.6 eV or less, with 1.5 eV or more for holes, were 0.5 eV too low on average. About a fifth of the library was added after this comparison: most of its magnets, ordered alloys and semimetals, every crystal of over 24 atoms, and those with Pr, Nd or a noble gas. Eleven electron barriers with those metals, seven of them Cr's, were then 0.77 eV off, or 0.43 without Cr on BN, which was 2.2 eV too low. Three more were stopped unfinished.", "properties": {"electron barrier": {"bar": "missed, with an error in a change of substrate of 0.63 eV, against a bar of 0.40 and 1.31 for predicting no change", "least_change_taken_as_resolved": "0.65 eV"}, "hole barrier": {"bar": "missed, with an error in a change of substrate of 0.80 eV, against a bar of 0.40 and 1.71 for predicting no change", "least_change_taken_as_resolved": "0.8 eV"}}, "failed": {"a barrier's change between two metals on one substrate": "an error of 0.44 eV, against a bar of 0.40 and 0.38 for predicting no change", "work of separation": "an error in a change of 1.04 J/m², against a bar of 0.45 and 0.54 for predicting no change"}}, "warnings": ["Nothing tests whether the two crystals would react, or whether this interface could be grown. Other faces, endings or oxygen contents can give very different values."], "caution": "Some of these results are doubtful; see the notes after them.", "substrate": {"formula": "AlF3", "space_group": "R-3c", "lattice_lengths_A": [4.795, 4.795, 12.48], "face": "(01-12)", "cells_in_the_ending": 1, "outer_planes_before_relaxing": "F, F₂ at 1.4 Å, Al₂ at 1.7 Å, F₂ at 2.1 Å", "hse06_gap_eV": 10.75, "spin_orbit_coupling_included": false, "bare_ionisation_energy_eV": 13.55, "bare_electron_affinity_eV": 2.8}, "film": {"formula": "TiRu", "space_group": "Pm-3m", "lattice_lengths_A": [3.064, 3.064, 3.064], "face": "(100)", "cells_in_the_ending": 1, "outer_planes_before_relaxing": "Ti, Ru at 1.5 Å", "bare_work_function_eV": 4.02}, "fit": "5 cells of TiRu(100) on 2 of AlF₃(01-12), with [02-1] along [20-2-1], in 47.9 Å² and 136 atoms; the film is strained by +3.2% and −1.0% in the plane and −0.2% along its normal", "values": {"electron_barrier_eV": 3.33, "hole_barrier_eV": 7.41, "work_of_separation_J_per_m2": 1.26, "shortest_distance_across_A": 2.01, "interface_dipole_eV": -2.12}, "standard_errors": {}, "definitions": {"electron_barrier_eV": "The substrate's conduction edge less the Fermi level.", "hole_barrier_eV": "The Fermi level less the substrate's valence edge.", "work_of_separation_J_per_m2": "The energy to part the interface into two relaxed slabs, with the film still strained.", "shortest_distance_across_A": "The shortest distance between an atom of the substrate and one of the film.", "interface_dipole_eV": "How far joining raises the film's levels against the substrate's, from where a common vacuum level puts them."}, "search": ["the learned potential PET-MAD, with D3's dispersion, relaxed 32 placings of 2 pairs of endings, and has a work of separation of 1.54 J/m² for this one", "AlF₃ ends, before relaxing and in one cell of its face, in F, F₂ at 1.4 Å, Al₂ at 1.7 Å, F₂ at 2.1 Å", "TiRu ends, before relaxing and in one cell of its face, in Ti, Ru at 1.5 Å"], "other_endings": ["in the same DFT with TiRu ending in Ru, Ti at 1.5 Å, which ranks 0.75 J/m² behind: electron barrier 1.87 eV, hole barrier 8.88 eV, dipole −0.76 eV and work of separation 0.51 J/m²"], "bonding": "shortest distance across 2.01 Å (Ti–F, the film's atom first); contacts within 1.17 times their covalent radii and 0.7 Å of both atoms' shortest: Ti–F 8.3 per nm² at 2.01–2.25 Å, Ti–Al 2.1 per nm² at 3.03 Å", "structure": {"cell_A": [[4.795, 4.997, 0.0], [-4.795, 4.997, 0.0], [0.0, 0.0, 46.08]], "symbols": "F F F Al Al F F F F F F Al Al F F F F F F Al Al F F F F F F Al Al F F F F F F Al Al F F F F F F Al Al F F F F F F Al Al F F F F F F Al Al F F F F F F Al Al F F F F F F Al Al F F F F F F Al Al F F F F F F Al Al F F F Ru Ti Ru Ti Ru Ti Ru Ti Ru Ti Ru Ti Ru Ti Ru Ti Ru Ti Ru Ti Ru Ti Ru Ti Ru Ti Ru Ti Ru Ti Ru Ti Ru Ti Ru Ti Ru Ti Ru Ti", "substrate_atoms": 96, "positions_from_the_learned_potential_A": [[-0.48, 6.12, 6.84], [1.52, 2.05, 8.22], [1.11, 4.5, 8.16], [0.03, 5.98, 8.42], [2.39, 3.46, 8.77], [3.43, 4.88, 8.88], [-0.94, 7.48, 8.93], [1.85, 3.39, 10.41], [0.47, 0.88, 10.27], [3.83, 4.3, 11.71], [-1.44, 6.81, 11.71], [2.4, 3.29, 12.11], [0.01, 5.79, 12.03], [0.96, 2.27, 12.43], [1.44, 4.77, 12.43], [-0.48, 5.69, 13.81], [2.88, 3.19, 13.81], [1.44, 1.61, 15.19], [0.96, 4.11, 15.19], [-0.0, 5.59, 15.54], [2.4, 3.09, 15.54], [3.35, 4.57, 15.89], [-0.96, 7.07, 15.89], [1.91, 2.99, 17.27], [-4.31, 5.49, 17.27], [-0.96, 8.91, 18.65], [-1.44, 6.41, 18.65], [2.4, 2.89, 19.0], [-0.0, 5.39, 19.0], [0.96, 1.88, 19.34], [1.44, 4.38, 19.34], [-0.48, 5.29, 20.72], [-1.91, 7.79, 20.72], [-3.37, 6.18, 22.1], [0.93, 3.7, 22.09], [-0.01, 5.18, 22.46], [2.38, 2.68, 22.4], [3.33, 4.16, 22.83], [-0.97, 6.66, 22.83], [1.82, 2.57, 24.12], [-4.3, 5.06, 24.24], [-0.91, 8.4, 25.46], [-1.47, 5.86, 25.41], [-2.36, 7.37, 25.73], [4.68, 4.95, 25.98], [0.98, 1.43, 26.28], [1.5, 3.84, 26.3], [-1.69, 7.18, 27.4], [-0.48, 1.12, 6.84], [1.52, 7.04, 8.22], [-3.69, 4.5, 8.16], [0.03, 0.99, 8.42], [-2.4, 3.46, 8.77], [-1.37, 4.88, 8.88], [-0.94, 2.48, 8.93], [-2.94, 3.39, 10.41], [0.47, 5.88, 10.27], [-0.96, 4.3, 11.71], [-1.44, 1.81, 11.71], [-2.39, 3.29, 12.11], [0.01, 0.79, 12.03], [0.96, 7.27, 12.43], [-3.35, 4.77, 12.43], [-0.48, 0.69, 13.81], [-1.91, 3.19, 13.81], [1.44, 6.61, 15.19], [-3.84, 4.11, 15.19], [-0.0, 0.59, 15.54], [-2.4, 3.09, 15.54], [-1.44, 4.57, 15.89], [-0.96, 2.07, 15.89], [1.91, 7.99, 17.27], [0.48, 5.49, 17.27], [-0.96, 3.91, 18.65], [3.35, 6.41, 18.65], [-2.4, 2.89, 19.0], [-0.0, 0.4, 19.0], [0.96, 6.87, 19.34], [-3.35, 4.38, 19.34], [4.31, 5.29, 20.72], [-1.91, 2.8, 20.72], [1.44, 6.19, 22.12], [0.93, 8.7, 22.1], [-0.02, 0.18, 22.47], [-2.42, 2.69, 22.42], [-1.46, 4.16, 22.84], [-0.98, 1.67, 22.85], [1.77, 7.61, 24.17], [0.54, 5.07, 24.23], [-0.96, 3.4, 25.41], [3.23, 5.9, 25.39], [2.38, 7.43, 25.79], [-0.03, 4.86, 25.95], [0.96, 6.43, 26.43], [-3.33, 3.89, 26.5], [-1.62, 2.23, 27.41], [-0.05, 1.57, 39.24], [-1.01, 3.57, 38.03], [-0.05, 1.57, 36.38], [-1.01, 3.57, 34.93], [-0.05, 1.57, 33.34], [-1.01, 3.56, 31.88], [-0.03, 1.56, 30.28], [-0.99, 3.61, 28.85], [-1.96, 5.57, 39.24], [1.87, 2.57, 38.03], [-1.97, 5.57, 36.38], [1.87, 2.57, 34.93], [-1.97, 5.56, 33.34], [1.87, 2.57, 31.91], [-1.96, 5.56, 30.27], [1.92, 2.62, 28.95], [-1.0, 8.56, 39.24], [2.83, 5.56, 38.03], [-1.01, 8.57, 36.38], [2.83, 5.57, 34.93], [-1.01, 8.56, 33.34], [2.82, 5.58, 31.86], [-1.01, 8.58, 30.29], [3.03, 5.62, 28.77], [1.87, 7.56, 39.24], [-3.88, 4.56, 38.03], [1.87, 7.57, 36.38], [-3.89, 4.57, 34.93], [1.87, 7.56, 33.35], [-3.88, 4.55, 31.87], [1.83, 7.56, 30.29], [-3.94, 4.5, 28.77], [0.91, 4.57, 39.24], [-0.05, 6.56, 38.03], [0.91, 4.57, 36.38], [-0.05, 6.57, 34.93], [0.91, 4.57, 33.34], [-0.04, 6.57, 31.85], [0.92, 4.57, 30.26], [-0.13, 6.4, 28.71]], "relaxed_positions_A": [[-0.48, 6.12, 6.84], [1.52, 2.05, 8.22], [1.11, 4.5, 8.16], [0.03, 5.98, 8.42], [2.39, 3.46, 8.77], [3.43, 4.88, 8.88], [-0.94, 7.48, 8.93], [1.85, 3.39, 10.41], [0.47, 0.88, 10.27], [3.83, 4.3, 11.71], [-1.44, 6.81, 11.71], [2.4, 3.29, 12.11], [0.01, 5.79, 12.03], [0.96, 2.27, 12.43], [1.44, 4.77, 12.43], [-0.48, 5.69, 13.81], [2.88, 3.19, 13.81], [1.44, 1.61, 15.19], [0.96, 4.11, 15.19], [0.0, 5.59, 15.54], [2.4, 3.09, 15.54], [3.35, 4.57, 15.89], [-0.96, 7.07, 15.89], [1.91, 2.99, 17.27], [-4.31, 5.49, 17.27], [-0.96, 8.91, 18.65], [-1.44, 6.41, 18.65], [2.4, 2.89, 19.0], [0.0, 5.39, 19.0], [0.96, 1.88, 19.34], [1.44, 4.38, 19.34], [-0.48, 5.29, 20.72], [-1.91, 7.79, 20.72], [-3.36, 6.19, 22.09], [0.94, 3.71, 22.08], [-0.0, 5.18, 22.49], [2.39, 2.69, 22.41], [3.33, 4.17, 22.8], [-0.96, 6.67, 22.81], [1.84, 2.58, 24.11], [-4.31, 5.06, 24.23], [-0.92, 8.42, 25.43], [-1.46, 5.9, 25.39], [-2.36, 7.4, 25.74], [4.69, 4.96, 26.02], [0.99, 1.44, 26.24], [1.49, 3.87, 26.28], [-1.72, 7.22, 27.41], [-0.48, 1.12, 6.84], [1.52, 7.04, 8.22], [-3.69, 4.5, 8.16], [0.03, 0.99, 8.42], [-2.4, 3.46, 8.77], [-1.37, 4.88, 8.88], [-0.94, 2.48, 8.93], [-2.94, 3.39, 10.41], [0.47, 5.88, 10.27], [-0.96, 4.3, 11.71], [-1.44, 1.81, 11.71], [-2.39, 3.29, 12.11], [0.01, 0.79, 12.03], [0.96, 7.27, 12.43], [-3.35, 4.77, 12.43], [-0.48, 0.69, 13.81], [-1.91, 3.19, 13.81], [1.44, 6.61, 15.19], [-3.84, 4.11, 15.19], [0.0, 0.59, 15.54], [-2.4, 3.09, 15.54], [-1.44, 4.57, 15.89], [-0.96, 2.07, 15.89], [1.91, 7.99, 17.27], [0.48, 5.49, 17.27], [-0.96, 3.91, 18.65], [3.35, 6.41, 18.65], [-2.4, 2.89, 19.0], [0.0, 0.4, 19.0], [0.96, 6.87, 19.34], [-3.35, 4.38, 19.34], [4.31, 5.29, 20.72], [-1.91, 2.8, 20.72], [1.43, 6.2, 22.11], [0.94, 8.7, 22.09], [-0.01, 0.19, 22.49], [-2.42, 2.69, 22.44], [-1.46, 4.17, 22.82], [-0.98, 1.68, 22.83], [1.79, 7.59, 24.16], [0.52, 5.08, 24.23], [-0.96, 3.42, 25.39], [3.25, 5.91, 25.4], [2.4, 7.43, 25.8], [-0.05, 4.87, 26.01], [0.97, 6.44, 26.41], [-3.33, 3.89, 26.41], [-1.63, 2.27, 27.41], [-0.05, 1.58, 39.31], [-1.01, 3.58, 38.09], [-0.05, 1.58, 36.44], [-1.02, 3.58, 34.99], [-0.06, 1.58, 33.4], [-1.02, 3.58, 31.95], [-0.04, 1.56, 30.36], [-1.01, 3.63, 28.89], [-1.97, 5.58, 39.31], [1.86, 2.58, 38.09], [-1.97, 5.58, 36.44], [1.86, 2.58, 34.99], [-1.97, 5.58, 33.4], [1.86, 2.59, 31.99], [-1.97, 5.57, 30.34], [1.92, 2.62, 29.0], [-1.01, 8.58, 39.31], [2.82, 5.58, 38.09], [-1.01, 8.58, 36.44], [2.82, 5.58, 34.99], [-1.01, 8.57, 33.41], [2.8, 5.6, 31.94], [-1.02, 8.61, 30.36], [3.0, 5.67, 28.84], [1.86, 7.58, 39.31], [-3.89, 4.58, 38.09], [1.86, 7.58, 36.44], [-3.89, 4.58, 34.99], [1.86, 7.58, 33.41], [-3.89, 4.57, 31.96], [1.84, 7.58, 30.36], [-3.99, 4.51, 28.88], [0.91, 4.58, 39.31], [-0.05, 6.58, 38.09], [0.9, 4.58, 36.44], [-0.06, 6.58, 34.99], [0.9, 4.58, 33.4], [-0.06, 6.58, 31.92], [0.9, 4.58, 30.32], [-0.14, 6.36, 28.77]], "largest_force_eV_per_A": 0.048}, "notes_on_the_results": {"known_limit": "An outer plane is only partly filled on AlF₃(01-12) (which keeps F of a plane of F₂). Such a face's bare levels may be far from a real surface's, and so may the line-up where the crystals hardly bond. Against measurements of liquid metals on crystals with a gap, this method's works of separation did worse than predicting no change. They are those of ideal, clean faces, and can be many times the measured ones, above all on diamond, SiC and nitrides. Where a line on other endings gives only their values, their warnings weren't printed. Such an ending may have a field, charge in its bands, next to no gap or rearranged atoms, as about half of those in a test of junctions did. Our DFT code often warns that a k-mesh, which is shifted off Γ, lacks the crystal's symmetry. For 107 bulk crystals with that warning, the HSE06 gaps were within 0.1 eV of VASP's. Its effect on the slabs is untested."}, "run_times": ["structure search with the learned potential PET-MAD and D3 (136 atoms): 489 s on 16 vCPUs (AMD EPYC).", "r²SCAN+rVV10 potentials and edges of a bulk crystal in our DFT code (8 atoms): 9 s on 16 vCPUs (AMD EPYC).", "HSE06 band edges of a bulk crystal in our DFT code (8 atoms): 10 s on 16 vCPUs (Intel Xeon).", "r²SCAN+rVV10 relaxation of a slab in our DFT code, 5 runs (40 to 136 atoms): 24 to 240 s each on 16 vCPUs (AMD EPYC).", "r²SCAN+rVV10 single point of a slab in our DFT code, 2 runs (136 atoms): 208 to 306 s each on 60 vCPUs (AMD EPYC).", "r²SCAN+rVV10 single point of a slab in our DFT code, 3 runs (40 to 96 atoms): 23 to 89 s each on 16 vCPUs (AMD EPYC)."]}